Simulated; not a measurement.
{"material": "Fm-3m Li₂Te(110) on F-43m BN(110)", "family": "junctions of semiconductors and insulators", "design": {"substrate": "BN F-43m", "film": "Li2Te", "fit": 1}, "method": "One abrupt interface between two stoichiometric slabs in vacuum, at 0 K, with the film strained to the substrate. Indices are on the axes of each space group's standard setting. Each crystal was relaxed beforehand in r²SCAN+rVV10 in VASP. The learned potential PET-MAD ranked its faces and endings, and with D3 chose the arrangement, and but for magnetic metals and some other magnets set the film's thinning and inner displacements and each slab's far face, which DFT holds as they are. r²SCAN+rVV10 in our DFT code (PAW, 480 eV, dipole correction) relaxed up to 6 Å on each side of the interface, and the same atoms of each slab alone, for up to three pairs of endings. The values are those of the pair with the highest work of separation less the cost of its two cuts, which is the potential's less what the bare slabs gain in DFT. Band edges are those of the unstrained bulk crystals in HSE06, plus any spin–orbit shift from r²SCAN in VASP, lined up by the atoms' potentials in each slab's middle, and followed to the interface along any field there.", "check_against_measurements": {"summary": "The valence offsets were compared with published measurements on 103 pairs, whatever face was measured, and the conduction offsets on 40, many of them derived from measured gaps. They were 0.91 and 0.93 eV off (root mean square). Half of the valence offsets were within 0.38 eV, but 19 missed by over 1 eV, and the worst by 3.9 eV. Sorted afterwards, those with a face that is said to be made neutral by a partly filled plane, or with a warning of a field, did no better than predicting no change, and those with a gap of over 6 eV were about 1.2 eV off. The work and the dipole are unchecked. About a fifth of the library was added after this comparison: most of its magnets, ordered alloys and semimetals, every crystal of over 24 atoms, and those with Pr, Nd or a noble gas.", "properties": {"valence offset": {"bar": "missed, with a mean error in a change of 0.92 eV, against a bar of 0.35 and 1.76 for predicting no change", "least_change_taken_as_resolved": "0.95 eV"}, "conduction offset": {"bar": "missed, with a mean error in a change of 0.70 eV, against a bar of 0.35 and 1.42 for predicting no change", "least_change_taken_as_resolved": "0.95 eV"}}}, "known_limit": "Our DFT code often warns that a k-mesh, which is shifted off Γ, lacks the crystal's symmetry. For 107 bulk crystals with that warning, the HSE06 gaps were within 0.1 eV of VASP's. Its effect on the slabs is untested.", "warnings": ["Nothing tests how far the two crystals would react in time, or whether this interface could be grown. Other faces, endings or oxygen contents can give very different values."], "substrate": {"formula": "BN", "space_group": "F-43m", "lattice_lengths_A": [3.611, 3.611, 3.611], "face": "(110)", "cells_in_the_ending": 1, "outer_planes_before_relaxing": "BN, BN at 1.3 Å, BN at 2.6 Å", "on_the_relaxed_bare_face": "each element's outermost atom lies at a depth of 0.0 Å for N and 0.2 Å for B", "hse06_gap_eV": 5.79, "r2scan_rvv10_gap_without_spin_orbit_coupling_eV": 4.96, "spin_orbit_coupling_included": false, "bare_ionisation_energy_eV": 7.97, "bare_electron_affinity_eV": 2.18}, "film": {"formula": "Li2Te", "space_group": "Fm-3m", "lattice_lengths_A": [6.484, 6.484, 6.484], "face": "(110)", "cells_in_the_ending": 1, "outer_planes_before_relaxing": "Li₂Te, Li₂Te at 2.3 Å", "on_the_relaxed_bare_face": "each element's outermost atom lies at a depth of 0.0 Å for Te and 0.2 Å for Li", "note": "The lattice lengths are the unstrained crystal's, and the bare levels the strained film's.", "hse06_gap_eV": 2.92, "r2scan_rvv10_gap_without_spin_orbit_coupling_eV": 2.86, "spin_orbit_coupling_included": true, "bare_ionisation_energy_eV": 5.28, "bare_electron_affinity_eV": 2.36}, "fit": "1 cell of Li₂Te(110) on 3 of BN(110), with [1-10] along [1-1-2], in 27.7 Å² and 90 atoms; the film is strained by −3.5% and −3.5% in the plane and +2.0% along its normal", "values": {"valence_offset_eV": 3.34, "conduction_offset_eV": 0.47, "work_of_separation_J_per_m2": 0.28, "shortest_distance_across_A": 2.18, "interface_dipole_eV": 0.64, "alignment": "staggered (type II), with the lower conduction edge in BN and the higher valence edge in Li₂Te"}, "standard_errors": {}, "definitions": {"valence_offset_eV": "The film's valence edge less the substrate's.", "conduction_offset_eV": "The film's conduction edge less the substrate's.", "work_of_separation_J_per_m2": "The energy to part the interface into two relaxed slabs, with the film still strained.", "shortest_distance_across_A": "The shortest distance between an atom of the substrate and one of the film.", "interface_dipole_eV": "How far joining raises the film's levels against the substrate's, from where a common vacuum level puts them."}, "search": ["the learned potential PET-MAD, with D3's dispersion, relaxed 32 placings, and has a work of separation of 0.46 J/m² for this one", "BN ends, before relaxing and in one cell of its face, in BN, BN at 1.3 Å, BN at 2.6 Å", "Li₂Te ends, before relaxing and in one cell of its face, in Li₂Te, Li₂Te at 2.3 Å"], "other_endings": [], "bonding": "shortest distance across 2.18 Å (Li–N, the film's atom first); contacts within 1.17 times their covalent radii and 0.7 Å of both atoms' shortest: Li–N 3.6 per nm² at 2.18 Å", "structure": {"cell_A": [[2.553, 3.611, 0.0], [-5.106, 3.611, 0.0], [0.0, 0.0, 46.08]], "symbols": "B N B N B N B N B N B N B N B N B N B N B N B N B N B N B N B N B N B N B N B N B N B N B N B N B N B N B N B N B N B N B N B N B N Li Li Te Li Li Te Li Li Te Li Li Te Li Li Te Li Li Te Li Li Te Li Li Te", "substrate_atoms": 66, "positions_from_the_learned_potential_A": [[-2.55, 7.03, 7.13], [-3.83, 2.76, 6.91], [-1.28, 5.41, 8.13], [-2.55, 4.53, 8.15], [-2.55, 3.61, 9.47], [-1.28, 6.32, 9.45], [-1.28, 5.42, 10.72], [-2.55, 4.51, 10.72], [-2.55, 7.22, 12.0], [-1.28, 6.32, 12.0], [-1.28, 5.42, 13.28], [-2.55, 4.51, 13.28], [-2.55, 3.61, 14.55], [-3.83, 2.71, 14.55], [-1.28, 5.42, 15.83], [-2.55, 4.51, 15.83], [-2.55, 3.61, 17.08], [-3.83, 2.71, 17.11], [-1.28, 5.42, 18.4], [-2.55, 4.54, 18.41], [-2.55, 3.44, 19.43], [-3.83, 2.77, 19.67], [-0.0, 3.42, 7.13], [1.28, 2.76, 6.91], [-3.83, 5.41, 8.13], [-0.0, 0.92, 8.15], [-2.55, 7.22, 9.47], [1.28, 2.71, 9.45], [-3.83, 5.42, 10.72], [0.0, 0.9, 10.72], [0.0, 3.61, 12.0], [1.28, 2.71, 12.0], [-3.83, 5.42, 13.28], [0.0, 0.9, 13.28], [-5.11, 3.61, 14.55], [1.28, 2.71, 14.55], [-3.83, 5.42, 15.83], [0.0, 0.9, 15.83], [-2.55, 7.22, 17.07], [1.28, 2.71, 17.1], [1.28, 1.81, 18.41], [0.0, 0.93, 18.41], [-2.56, 7.05, 19.41], [1.28, 2.79, 19.64], [-2.55, 3.42, 7.13], [-1.28, 2.76, 6.91], [-1.28, 1.8, 8.13], [-0.0, 4.53, 8.15], [0.0, 3.61, 9.47], [-1.28, 2.71, 9.45], [-1.28, 1.81, 10.72], [0.0, 4.51, 10.72], [-2.55, 3.61, 12.0], [-1.28, 2.71, 12.0], [-1.28, 1.81, 13.28], [0.0, 4.51, 13.28], [0.0, 3.61, 14.55], [-1.28, 2.71, 14.55], [-1.28, 1.81, 15.83], [0.0, 4.51, 15.83], [0.0, 3.61, 17.07], [-1.28, 2.71, 17.11], [-1.28, 1.81, 18.41], [-0.0, 4.54, 18.41], [0.0, 3.43, 19.42], [-1.28, 2.78, 19.66], [0.51, 1.97, 38.97], [-1.84, 3.63, 38.96], [0.61, 4.61, 39.17], [-0.62, 5.47, 36.82], [1.83, 3.74, 36.82], [-3.22, 4.61, 36.81], [0.63, 1.88, 34.49], [-1.97, 3.72, 34.48], [0.6, 4.61, 34.48], [-0.64, 5.49, 32.15], [1.86, 3.72, 32.15], [-3.23, 4.61, 32.15], [0.63, 1.88, 29.81], [-1.97, 3.72, 29.81], [0.6, 4.61, 29.81], [-0.64, 5.49, 27.47], [1.86, 3.72, 27.47], [-3.23, 4.61, 27.47], [0.61, 1.91, 25.15], [-1.98, 3.73, 25.02], [0.58, 4.63, 25.22], [-1.16, 5.88, 21.68], [1.91, 3.7, 23.1], [-3.27, 4.66, 22.85]], "relaxed_positions_A": [[-2.55, 7.03, 7.13], [-3.83, 2.76, 6.91], [-1.28, 5.41, 8.13], [-2.55, 4.53, 8.15], [-2.55, 3.61, 9.47], [-1.28, 6.32, 9.45], [-1.28, 5.42, 10.72], [-2.55, 4.51, 10.72], [-2.55, 7.22, 12.0], [-1.28, 6.32, 12.0], [-1.28, 5.42, 13.28], [-2.55, 4.51, 13.28], [-2.55, 3.61, 14.55], [-3.83, 2.71, 14.55], [-1.28, 5.42, 15.83], [-2.55, 4.51, 15.83], [-2.55, 3.6, 17.1], [-3.83, 2.7, 17.1], [-1.28, 5.4, 18.42], [-2.55, 4.52, 18.41], [-2.55, 3.46, 19.51], [-3.83, 2.73, 19.65], [-0.0, 3.42, 7.13], [1.28, 2.76, 6.91], [-3.83, 5.41, 8.13], [-0.0, 0.92, 8.15], [-2.55, 7.22, 9.47], [1.28, 2.71, 9.45], [-3.83, 5.42, 10.72], [0.0, 0.9, 10.72], [0.0, 3.61, 12.0], [1.28, 2.71, 12.0], [-3.83, 5.42, 13.28], [0.0, 0.9, 13.28], [-5.11, 3.61, 14.55], [1.28, 2.71, 14.55], [-3.83, 5.42, 15.83], [0.0, 0.9, 15.83], [-2.55, 7.21, 17.09], [1.28, 2.7, 17.1], [1.28, 1.79, 18.43], [0.01, 0.92, 18.41], [-2.55, 7.04, 19.44], [1.28, 2.78, 19.63], [-2.55, 3.42, 7.13], [-1.28, 2.76, 6.91], [-1.28, 1.8, 8.13], [-0.0, 4.53, 8.15], [0.0, 3.61, 9.47], [-1.28, 2.71, 9.45], [-1.28, 1.81, 10.72], [0.0, 4.51, 10.72], [-2.55, 3.61, 12.0], [-1.28, 2.71, 12.0], [-1.28, 1.81, 13.28], [0.0, 4.51, 13.28], [0.0, 3.61, 14.55], [-1.28, 2.71, 14.55], [-1.28, 1.81, 15.83], [0.0, 4.51, 15.83], [0.0, 3.6, 17.09], [-1.28, 2.7, 17.1], [-1.28, 1.8, 18.43], [-0.0, 4.53, 18.4], [-0.0, 3.42, 19.42], [-1.28, 2.76, 19.66], [0.48, 1.91, 38.61], [-1.86, 3.57, 38.6], [0.58, 4.54, 38.81], [-0.65, 5.41, 36.46], [1.8, 3.68, 36.46], [-3.25, 4.55, 36.45], [0.61, 1.82, 34.13], [-2.0, 3.66, 34.12], [0.58, 4.55, 34.12], [-0.67, 5.43, 31.79], [1.83, 3.66, 31.79], [-3.25, 4.55, 31.79], [0.61, 1.82, 29.45], [-2.0, 3.66, 29.45], [0.58, 4.55, 29.45], [-0.67, 5.43, 27.12], [1.83, 3.66, 27.11], [-3.25, 4.55, 27.11], [0.57, 1.85, 24.86], [-2.03, 3.67, 24.72], [0.54, 4.57, 24.76], [-0.93, 5.67, 21.7], [1.96, 3.58, 22.8], [-3.25, 4.57, 22.43]], "largest_force_eV_per_A": 0.052}, "run_times": ["structure search with the learned potential PET-MAD and D3 (90 atoms): 342 s on 16 vCPUs (AMD EPYC).", "r²SCAN+rVV10 potentials and edges of a bulk crystal in our DFT code, 2 runs (2 to 3 atoms): 5 s each on 16 vCPUs (AMD EPYC).", "HSE06 band edges of a bulk crystal in our DFT code, 2 runs (2 to 3 atoms): 6 s each on 16 vCPUs (AMD EPYC, Intel Xeon).", "r²SCAN+rVV10 relaxation of a slab in our DFT code, 3 runs (24 to 90 atoms): 21 to 220 s each on 16 vCPUs (AMD EPYC).", "r²SCAN+rVV10 single point of a slab in our DFT code, 3 runs (24 to 90 atoms): 18 to 36 s each on 16 vCPUs (AMD EPYC, Intel Xeon)."]}